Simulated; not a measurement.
{"material": "amorphous La₃₇Si₃₆Sc₂₇ oxynitride with 31% N", "family": "silicate, aluminate and oxynitride glasses", "design": {"Al": 0, "Mg": 0, "Sr": 0, "La": 37, "Y": 0, "Sc": 27, "Ta": 0, "Ti": 0, "nitrogen": 31}, "nominal_atomic_percent": {"La": 15.07, "Si": 14.67, "Sc": 11.0, "O": 40.89, "N": 18.37}, "method": "One small cell of this glass, which a learned potential quenched from the melt. r²SCAN in the DFT code relaxed the atoms without spin, in a cell whose volume the potential had set, and HSE06 was run on the result. A gap lies between a cell's highest filled and lowest empty levels at Γ, so tail and defect states count. The formation energy is from the elements' crystals and O₂ and N₂ molecules, with no correction. The quench is many orders of magnitude faster than any real melt's, and the glass has no hydrogen or pores, so a deposited film may be denser or lighter. This composition may crystallise, unmix or lose nitrogen when it is really melted.", "check_against_measurements": "None of these values has been checked against measurements.", "atoms_in_the_cell": {"La": 12, "N": 15, "O": 33, "Sc": 9, "Si": 12}, "shows_crystalline_order": false, "formation_energy_ev_per_atom": -2.813, "r2scan_gap_ev": 3.104, "hse06_gap_ev": 3.994, "relaxation": {"converged": true, "steps": 7, "energy_change_ev": -0.149, "largest_force_left_ev_per_angstrom": 0.047}, "structure_from_the_learned_potential": {"cubic_cell_side_angstrom": 10.437, "positions_angstrom": {"La": [[4.135, 5.33, 0.419], [3.517, 0.553, 5.336], [10.24, 2.48, 4.249], [0.213, 8.604, 4.645], [8.966, 1.715, 0.642], [6.651, 9.05, 6.376], [8.838, 8.504, 1.345], [6.13, 2.924, 8.723], [7.284, 5.033, 2.499], [5.472, 9.838, 9.548], [5.239, 1.783, 1.744], [8.176, 5.41, 6.312]], "N": [[1.371, 4.73, 2.867], [2.913, 7.02, 7.825], [9.668, 10.429, 3.01], [5.252, 6.957, 9.401], [9.261, 4.791, 4.239], [1.434, 9.034, 8.724], [7.887, 0.717, 5.175], [3.373, 4.877, 5.285], [6.98, 9.854, 2.629], [4.44, 4.708, 8.031], [3.553, 6.523, 3.155], [1.498, 1.531, 9.3], [5.677, 6.859, 6.586], [3.003, 3.19, 0.846], [7.549, 8.514, 9.181]], "O": [[10.196, 2.306, 6.538], [10.021, 7.243, 9.929], [4.295, 1.636, 9.504], [6.664, 0.575, 7.766], [0.553, 2.48, 1.707], [1.73, 1.119, 4.027], [0.109, 10.182, 0.389], [4.062, 9.556, 7.589], [1.163, 4.84, 0.04], [10.024, 7.077, 2.829], [5.9, 3.935, 0.957], [9.703, 0.128, 8.41], [0.096, 5.246, 7.882], [8.971, 7.96, 6.428], [2.189, 3.567, 7.098], [4.676, 2.565, 6.432], [2.71, 7.398, 0.761], [6.433, 7.279, 3.517], [4.618, 8.711, 2.02], [1.292, 6.41, 4.9], [7.797, 2.066, 2.884], [6.799, 1.219, 0.071], [5.068, 9.234, 4.579], [7.483, 3.155, 6.781], [3.009, 0.547, 0.985], [9.2, 3.204, 9.357], [4.992, 1.7, 3.948], [9.442, 4.867, 1.546], [2.022, 9.097, 6.055], [7.328, 6.697, 0.755], [6.311, 4.562, 4.611], [2.019, 8.905, 2.869], [7.73, 5.691, 8.825]], "Sc": [[0.545, 3.069, 8.174], [1.715, 5.616, 6.73], [6.395, 2.555, 5.085], [9.406, 8.466, 8.334], [1.557, 7.109, 9.642], [5.071, 6.185, 4.756], [9.52, 5.194, 9.857], [1.327, 0.321, 2.183], [8.478, 1.331, 7.032]], "Si": [[3.755, 3.893, 6.682], [2.865, 1.761, 10.295], [5.813, 8.78, 3.182], [8.055, 0.459, 3.487], [2.428, 5.569, 3.998], [1.492, 3.808, 1.347], [10.175, 5.439, 2.969], [3.164, 7.919, 2.253], [2.642, 8.723, 7.527], [0.705, 0.038, 9.287], [4.646, 6.422, 7.882], [6.945, 6.956, 9.595]]}}, "structure_relaxed_by_dft": {"cubic_cell_side_angstrom": 10.437, "positions_angstrom": {"La": [[4.179, 5.333, 0.42], [3.493, 0.529, 5.332], [10.25, 2.488, 4.269], [0.2, 8.605, 4.646], [8.964, 1.749, 0.666], [6.645, 9.069, 6.363], [8.834, 8.543, 1.317], [6.128, 2.885, 8.74], [7.275, 5.068, 2.531], [5.468, 9.816, 9.557], [5.228, 1.768, 1.769], [8.114, 5.392, 6.328]], "N": [[1.356, 4.739, 2.853], [2.935, 6.999, 7.803], [9.662, 0.031, 2.971], [5.27, 6.975, 9.385], [9.24, 4.79, 4.224], [1.462, 9.016, 8.744], [7.948, 0.723, 5.181], [3.362, 4.884, 5.285], [7.001, 9.812, 2.667], [4.525, 4.701, 7.995], [3.557, 6.515, 3.144], [1.493, 1.54, 9.28], [5.718, 6.855, 6.565], [3.025, 3.207, 0.821], [7.563, 8.528, 9.194]], "O": [[10.182, 2.372, 6.576], [10.029, 7.245, 9.928], [4.3, 1.613, 9.532], [6.666, 0.574, 7.779], [0.584, 2.472, 1.697], [1.734, 1.106, 4.02], [0.086, 10.19, 0.353], [4.066, 9.534, 7.561], [1.146, 4.827, 0.043], [9.968, 7.071, 2.815], [5.917, 3.932, 0.95], [9.739, 0.093, 8.344], [0.144, 5.311, 7.931], [8.969, 7.956, 6.418], [2.205, 3.643, 7.156], [4.628, 2.54, 6.422], [2.712, 7.393, 0.758], [6.397, 7.25, 3.521], [4.623, 8.702, 2.004], [1.316, 6.436, 4.889], [7.773, 2.062, 2.897], [6.811, 1.186, 0.095], [5.041, 9.205, 4.579], [7.461, 3.125, 6.789], [2.962, 0.558, 0.994], [9.196, 3.223, 9.342], [5.032, 1.625, 3.975], [9.414, 4.847, 1.531], [1.972, 9.106, 6.085], [7.317, 6.707, 0.749], [6.299, 4.551, 4.632], [2.032, 8.909, 2.869], [7.757, 5.729, 8.805]], "Sc": [[0.554, 3.122, 8.194], [1.703, 5.649, 6.71], [6.363, 2.549, 5.108], [9.394, 8.444, 8.329], [1.545, 7.092, 9.654], [5.064, 6.181, 4.767], [9.498, 5.206, 9.878], [1.298, 0.321, 2.194], [8.496, 1.341, 7.052]], "Si": [[3.762, 3.9, 6.679], [2.86, 1.765, 10.293], [5.799, 8.765, 3.188], [8.061, 0.458, 3.484], [2.425, 5.569, 3.982], [1.508, 3.803, 1.337], [10.156, 5.43, 2.951], [3.165, 7.915, 2.247], [2.646, 8.703, 7.526], [0.714, 0.034, 9.264], [4.68, 6.419, 7.863], [6.958, 6.969, 9.588]]}}, "run_times": ["a learned potential's quench at 7 K/ps in LAMMPS, 4 melts to a run, 4 runs (400 atoms): 3,536 to 3,574 s each on 4 vCPUs (AMD EPYC).", "a learned potential's quench of 6 small cells in LAMMPS (81 atoms): 215 s on 4 vCPUs (AMD EPYC).", "r²SCAN relaxation, 6 runs (76 to 81 atoms): 52 to 103 s each on 16 vCPUs (AMD EPYC, Intel Xeon).", "r²SCAN single point, 6 runs (76 to 81 atoms): 6 to 14 s each on 16 vCPUs (AMD EPYC).", "HSE06 single point, 6 runs (76 to 81 atoms): 17 to 33 s each on 16 vCPUs (AMD EPYC, Intel Xeon)."]}